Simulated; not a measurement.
{"reaction": "Ni(CO)3 + H2 → NiH2(CO)3", "what": "Oxidative addition in the gas: the metal inserts into the H–H bond of H2.", "about": "One reaction of two uncharged molecules in the gas. The first is a precursor for atomic layer or chemical vapour deposition, a fragment of one or the product of its earlier exchanges, and the other a co-reactant, etchant, by-product or radical that it may meet. Such reactions run where doses overlap, and are only analogues of those on a surface. The reaction was listed by rule, so the same pair may react faster in another way, and its molecules may never have been made. Each is taken as a monomer, though some, such as BH3 and many of Al's, dimerise. Formulas show which atoms are joined, and no multiple bonds.", "method": {"program": "PySCF 2.15.1, in Gaussian basis sets with density fitting. Elements beyond Kr have scalar-relativistic core potentials, and lighter ones no relativity.", "search": "The learned potential OrbMol-v2 searched each molecule's shapes, conformers and spins. It sought the path from random guesses with the bonds half made, and by drawing the free molecules together, and followed each saddle down on both sides. Isomers of one complex are taken to interconvert freely.", "structures": "The lowest few forms of each molecule and the lowest path's saddles were relaxed in ωB97X-D3(BJ), in def2-TZVP with def2-SVP on C and H. So were that path's intermediates, and the reactants' complex and the deepest one where the potential binds them by over 34 kJ/mol, in one whole spin. That functional also gave the harmonic vibrations (by finite differences), the dipoles, the Mayer bond orders and the Hirshfeld charges, whose free atoms are spherical, spin-restricted Hartree–Fock ones. A structure that is marked as repeated is ωB97X-V's instead, as are its vibrations.", "energies": "Single points on those structures in def2-TZVPD, with no counterpoise correction. ωB97M-V is the main method, and each molecule has the spin that is lowest in it. Open shells are unrestricted, and so is a singlet saddle, pair's complex or molecule with a partly filled d shell, where ωB97X-D3(BJ) finds that lower. Those states were tested for stability only in that functional, from which the others start. The d⁰ molecules of Cr, Ru and Os were tested too, unless a doubt says otherwise, but are taken as open shells only where all four functionals prefer that by 8 kJ/mol or more, since exact exchange favours it. Other singlet molecules are restricted and untested. r²SCAN has no exact exchange, and usually puts barriers too low. Spin–orbit coupling is left out, but for the levels of free O, OH and halogen atoms, which are from separate first-order PBE0 runs in our DFT code.", "CCSD(T)": "On restricted Hartree–Fock orbitals with a frozen core, in def2-TZVPP, plus MP2's change on going to def2-QZVPP. It isn't extrapolated to a complete basis. Transition metals' outer s and p shells, and the d shells of Ga to Br and In to I, are correlated in these valence bases with no counterpoise correction, which overbinds their saddles and complexes (by up to 26 kJ/mol, or 39%, in a few tests in MP2).", "thermal_terms": "Ideal gases at 1 bar, of rigid rotors with unscaled harmonic vibrations, each in one conformer. The entropy of modes under about 100 cm⁻¹ is damped by Grimme's formula. All the methods share these terms.", "rates": "Transition-state theory from the free reactants over each saddle, with Eckart's tunnelling. That is in series with their meeting, as hard spheres 5 Å across, and with the products' parting, by detailed balance with such a meeting (or for a single product, with its falling apart at kT/h). They're forward rates, in the limit of high pressure, with any complex in a steady state. An error of 10 kJ/mol changes one eightfold at 300 °C. The shared entropies' error can be tenfold too, and isn't in the spread."}, "known_errors": ["Against measurements on small molecules, ωB97M-V missed three of our five marks. Its reaction enthalpies are off by 7 kJ/mol on average (8%) in 27 cases with no transition metal, which passed, and by 20 (24%) in 14 with one, which missed. Its 16 rates of abstraction are off threefold on average, which passed. Its 12 other rates are off twentyfold, and their changes between like cases by 106%, which missed. The worst are its only two of transition metals: Ti(NMe2)4 with NH3 is ten million times too slow, for no known reason, and Fe(CO)4 with H2, which changes spin, 20,000 times too fast. Its 20 activation energies are off by 7 kJ/mol (42%), which missed. In that order CCSD(T), which lacks that Ti case, is off by 6%, 16%, elevenfold, eightfold and 21%. Four more cases have no calculated rate. Nearly all the rates are of silanes and germanes, and none is of Mo, W, Ru, Rh or Ir, nor of an exchange between centres, a silylation, an addition to an oxo or a transfer of O.", "In 47 random cases with a rate, most of them small, a separate search from other random starts gave one over ten times higher in 1 (2%), by 300,000 times, and over ten times lower in 2.", "DFT refines only the potential's lowest saddle for a stage, unless that fails. "], "molecules": {"Ni(CO)3": {"spin": "singlet", "charges_e": ["Ni -0.04"], "dipole_D": 0.0, "symmetry_number": 6}, "H2": {"spin": "singlet", "reacting_bonds": ["H–H 0.76 Å, order 1.00"], "dipole_D": 0.0, "symmetry_number": 2}, "NiH2(CO)3": {"spin": "singlet", "reacting_bonds": ["Ni–H 1.49 Å, order 0.68"], "charges_e": ["Ni -0.05"], "dipole_D": 0.0, "symmetry_number": 6}}, "the_parted_bond_in_the_product": "H–H 2.97 Å, order 0.13", "reaction_enthalpy_at_298_K_kJ_mol": {"ωB97M-V": 57.7, "PW6B95-D3(BJ)": 72.2, "PBE0-D3(BJ)": 58.3, "r²SCAN-D4": 45.4, "CCSD(T)": 45.7, "range": "26.8 kJ/mol, 48% of their mean size", "signs": "agree"}, "of_which_zero_point_kJ_mol": 14.5, "reaction_entropy_at_298_K_J_mol_K": -124.9, "ωB97M-V_reaction_free_energy_at_1_bar_kJ_mol": {"100 °C": 104.3, "200 °C": 117.0, "300 °C": 129.7, "400 °C": 142.5}, "paths": [{"whole_spin": "singlet", "tries": 216, "path": "The lowest found. A lower one may exist.", "stages": [{"repeated": "So it was repeated in ωB97X-V, which gave any structure and vibrations here.", "no_barrier": "On the potential the free reactants can fall together into an intermediate with both the old and the new bonds with no barrier. ωB97X-V single points at 24 places on that approach, from +3 to -32 kJ/mol over those molecules in their lowest spins (with the zero of the first run), show none over 4 kJ/mol, though one between two of them wouldn't show, and that functional and basis tend to bind more than ωB97M-V does."}, {"saddle_between": "an intermediate with both the old and the new bonds and the product, by descents in DFT", "imaginary_mode_cm-1": "591i", "enthalpy_over_the_free_reactants_at_298_K_kJ_mol": {"ωB97M-V": 153.5, "PW6B95-D3(BJ)": 158.5, "PBE0-D3(BJ)": 141.7, "r²SCAN-D4": 130.4, "CCSD(T)": 134.7, "range": "28.1 kJ/mol, 20% of their mean size", "signs": "agree"}, "of_which_zero_point_kJ_mol": 9.7, "entropy_at_298_K_J_mol_K": -116.6, "parting": ["H–H 2.34 Å, order 0.00"], "forming": ["Ni–H 1.57 Å, order 0.65", "Ni–H 1.45 Å, order 0.71"], "other_bonds_between_the_two": ["C–H 2.01 Å, order 0.12", "C–H 2.01 Å, order 0.12"], "charge_on_the_first_reactants_atoms_e": 0.12, "structure_Å": "Ni 0.00 0.00 0.00; C 0.91 -1.10 -1.05; O 1.41 -1.86 -1.72; C 0.99 -0.07 1.56; O 1.52 -0.19 2.55; C -0.97 1.46 0.27; O -1.68 2.33 0.44; H -1.10 -1.03 0.43; H -0.44 0.37 -1.33"}]}], "rates": {"°C": [100, 200, 300, 400], "log10_rate_constant_cm3_per_molecule_and_s": {"ωB97M-V": [-33.9, -29.2, -26.1, -23.9], "PW6B95-D3(BJ)": [-34.6, -29.7, -26.5, -24.3], "PBE0-D3(BJ)": [-32.2, -27.9, -25.0, -23.0], "r²SCAN-D4": [-30.6, -26.6, -24.0, -22.1], "CCSD(T)": [-31.2, -27.1, -24.4, -22.4], "range": [4.0, 3.1, 2.5, 2.2]}, "ωB97M-V_log10_chance_per_collision": [-25.0, -20.4, -17.4, -15.2], "ωB97M-V_limited_at_300_°C_by": "a saddle", "ωB97M-V_tunnelling_factor_at_the_highest_saddle": [1.3, 1.2, 1.1, 1.1]}, "doubts": ["A single product has to lose its energy in collisions, so at a reactor's low pressure the rate can be far lower, or the product may fall apart in another way.", "Some of these results are doubtful; see the notes after them."], "notes_on_the_results": {"doubts": ["CCSD(T) is unsure for NiH2(CO)3, whose T1 diagnostic is 0.049.", "In ωB97X-D3(BJ) NiH2(CO)3 has a singlet form at least 88 kJ/mol lower, in which a new H–H bond has formed, so it may not last.", "CCSD(T) is unsure for the singlet saddle, whose T1 diagnostic is 0.050."]}, "run_times": ["search over shapes, conformers and spins, with the learned potential OrbMol-v2, 3 runs (2 to 9 atoms): 12 to 38 s each on 4 vCPUs (AMD EPYC, Intel Xeon).", "ωB97X-D3(BJ) relaxations and vibrations, and single points in four functionals, in PySCF, 2 runs (7 to 9 atoms): 214 to 523 s each on 8 vCPUs (AMD EPYC, Intel Xeon).", "ωB97X-D3(BJ) relaxations and vibrations, and single points in four functionals, in PySCF (2 atoms): 8 s on 4 vCPUs (AMD EPYC).", "search for a reaction's path, with the learned potential OrbMol-v2, 2 runs (9 atoms): 184 to 208 s each on 16 vCPUs (AMD EPYC, Intel Xeon).", "ωB97X-D3(BJ) single points along a path, and a saddle search from its top, in PySCF (9 atoms): 1,503 s on 8 vCPUs (Intel Xeon).", "ωB97X-V single points along a path, in PySCF (9 atoms): 543 s on 16 vCPUs (Intel Xeon).", "ωB97X-D3(BJ) saddle search and vibrations, and single points in four functionals, in PySCF (9 atoms): 824 s on 8 vCPUs (Intel Xeon).", "ωB97X-D3(BJ) relaxation of a complex, its vibrations, and single points in four functionals, in PySCF (9 atoms): 374 s on 8 vCPUs (Intel Xeon).", "ωB97X-V relaxation of a complex, its vibrations, and single points in four functionals, in PySCF (9 atoms): 600 s on 16 vCPUs (AMD EPYC).", "CCSD(T) in a triple-zeta basis, and MP2 in that and a quadruple-zeta one, in PySCF, 3 runs (7 to 9 atoms): 718 to 1,326 s each on 16 vCPUs (AMD EPYC).", "CCSD(T) in a triple-zeta basis, and MP2 in that and a quadruple-zeta one, in PySCF (2 atoms): 4 s on 4 vCPUs (AMD EPYC)."]}